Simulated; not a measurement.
{"subject": "Diffusion of S along the (10-11)[1-210] symmetric tilt boundary of Ru (hcp)", "series": ["Solutes and the host's own atoms diffusing along the (10-11)[1-210] symmetric tilt boundary of Ru (hcp), in which the moving element changes", "Diffusion of S along grain boundaries of Ru (hcp), in which the boundary changes", "Diffusion of S along the (10-11)[1-210] symmetric tilt boundary of metals, in which the host changes"], "method": "Plane-wave PAW r²SCAN, at a cutoff of 450 eV, with no spin–orbit coupling, zero-point energy, tunnelling or entropy. The periodic cell has 140 sites and one defect, 8.3 Å from its images. Its size is fixed, as are the atoms at its second boundary, 14.4 Å away. The perfect crystal's cell has 96 sites, and meshes that are about as dense. A learned potential proposed the defect's forms and the hops between them, some of several atoms at once, within about 4.5 Å of the boundary. An optimiser of ours then relaxed on r²SCAN's forces the forms that might be lowest, and the forms and saddles of the lowest routes, aiming at 0.03 eV/Å, on 6 k-points and with a Gaussian smearing of 0.25 eV. Those runs had no spin. It passed by those of the host's hops that the potential, corrected by the case's DFT results, put about 0.3 eV or more under their route's top. Hops in which atoms pass from site to site in a ring round the cell were left out. Each relaxed hop was traced from end to end, in steps that move no atom by more than about 1 Å, so a short one may have no points but its ends and its top. No frequencies were calculated. Each energy is a single point on 29 k-points, with a search for lower electronic states, extrapolated from a smearing of 0.15 eV. There the program solves a few k-points and interpolates to the rest, and the search's trials take a coarser mesh. The other methods are such single points on r²SCAN's deciding structures, on 29 k-points, scaled to their own volume of Ru: PBEsol (360 eV, lengths × 0.9954) and RPBE (360 eV, lengths × 1.0116). Lengths, charges and moments are r²SCAN's. A route is a chain of hops that carries S on without end, at least partly along the named direction, and its migration barrier is its highest point over that defect's lowest form. A guest and its vacancy or extra atom travel together, within about half the cell's width, so routes on which they part are left out. Each activation energy counts from the lowest state in its own cell, so where the boundary binds the mover it can have a higher one than the crystal and still carry more. An activation energy adds the cost of forming that defect from the lowest state of S in the same cell, with the host's atoms taken from or given to the perfect crystal.", "known_errors": "In random cases without a gap, a second search, twice as hard and on another potential, changed the easiest direction's value by 0.03 eV on average (2% of the mean value), and by over 0.1 eV in 4 of 32, and the other direction's by 0.02 eV on average (1% of the mean value), and by over 0.1 eV in 3 of 32. In tests, mostly of metals' grain boundaries, a new search in a cell of about twice the area changed the easiest direction's value by 0.15 eV on average (8% of the mean value), and by over 0.1 eV in 7 of 12, and the other direction's by 0.13 eV on average (6% of the mean value), and by over 0.1 eV in 3 of 11. One ordered boundary or interface at 0 K isn't a real one, which is more disordered and has many routes.", "lab_check": "This sort missed its lab check, of activation energies in metals. Differences between guests in one metal were off by 0.41 eV, or 148% of their measured size. Differences between metals' self-diffusion were off by 0.50 eV, or 54% of their measured size. Most guests' measurements are of the triple product, which includes segregation, and were compared with the route's top over the guest in the perfect crystal. The median of three of our higher-energy boundaries stood for a polycrystal. Each was taken in its easiest direction, though a real polycrystal needs the harder ones too.", "clean_boundary": {"method": "r²SCAN", "crystal": "hcp", "disorientation_deg": 57.59, "energy_J_m2": 0.591, "excess_volume_A": 0.06, "work_of_separation_J_m2": 5.73, "roomiest_hole_radius_A": 1.89, "roomiest_hole_radius_in_the_bulk_A": 1.89, "repeat_in_coincidence_cells": 1, "found_by": "A search of 1,969 trials on interatomic potentials, ranked by the learned PET-MAD, varied the grains' slide, the boundary's number of atoms and its repeat, at the crystal's composition. r²SCAN relaxed the lowest candidates, and this is the lowest of those that ended soundly, or the simplest that ties with it."}, "in_the_perfect_crystal": [{"defect": "S on a site", "searched": {"PET-MAD": {"starts": 5, "forms": 1}, "r²SCAN": {"forms": 1}}, "forms": [{"form": "A", "S": {"neighbours_A": {"Ru": [2.36, 2.36, 2.52, 2.52, 2.56, 2.56, 2.81, 2.81, 2.95]}, "next_atom_beyond_those_A": 2.99, "Voronoi_volume_A3": 13.7, "from_the_nearest_Ru_site_A": 0.48, "Bader_charge_e": -0.56}, "over_the_lowest_form_eV": {"r²SCAN": 0.0}}], "lowest_form_over_the_lowest_state_of_S_here_eV": {"r²SCAN": 0.0, "PBEsol": 0.0, "RPBE": 0.0}}, {"defect": "S in place of Ru, with one Ru vacancy", "searched": {"PET-MAD": {"starts": 40, "forms": 14, "paths": 136}, "r²SCAN": {"forms": 2, "paths": 1, "further_tops_looked_at": 6}}, "forms": [{"form": "A", "S": {"neighbours_A": {"Ru": [2.31, 2.31, 2.31, 2.31]}, "next_atom_beyond_those_A": 3.04, "Voronoi_volume_A3": 16.5, "from_the_nearest_Ru_site_A": 1.32, "Bader_charge_e": -0.5}, "emptiest_Ru_site_before_it_was_emptied": {"neighbours_A": {"Ru": [2.64, 2.64, 2.64, 2.64, 2.64, 2.64, 2.7, 2.7, 2.7, 2.7, 2.7, 2.7]}, "next_atom_beyond_those_A": 3.78, "Voronoi_volume_A3": 13.5}, "nearest_atom_to_that_site_now_A": 1.32, "S_to_that_A": 1.32, "over_the_lowest_form_eV": {"r²SCAN": 0.0}}, {"form": "B", "S": {"neighbours_A": {"Ru": [2.24, 2.27, 2.27, 2.59, 2.89, 2.89, 2.9, 2.9]}, "next_atom_beyond_those_A": 3.5, "Voronoi_volume_A3": 16.3, "from_the_nearest_Ru_site_A": 1.36, "Bader_charge_e": -0.49}, "emptiest_Ru_site_before_it_was_emptied": {"neighbours_A": {"Ru": [2.64, 2.64, 2.64, 2.64, 2.64, 2.64, 2.7, 2.7, 2.7, 2.7, 2.7, 2.7]}, "next_atom_beyond_those_A": 3.78, "Voronoi_volume_A3": 13.5}, "nearest_atom_to_that_site_now_A": 1.36, "S_to_that_A": 1.36, "over_the_lowest_form_eV": {"r²SCAN": 0.03}}], "lowest_form_over_the_lowest_state_of_S_here_eV": {"r²SCAN": 1.75, "PBEsol": 2.05, "RPBE": 1.69}, "main_hops": [{"hop": 1, "between_forms": ["A", "B"], "atoms_that_move_A": [["Ru", 2.58], ["S", 1.38]], "S_at_the_top": {"neighbours_A": {"Ru": [2.24, 2.34, 2.37, 2.37, 2.38]}, "next_atom_beyond_those_A": 2.7, "Voronoi_volume_A3": 12.3, "Bader_charge_e": -0.58}, "top_over_its_two_ends_eV": {"r²SCAN": [1.63, 1.6]}, "top_over_the_lowest_form_eV": {"r²SCAN": 1.63}}], "lowest_route_in_any_direction": {"hops_in_a_repeat": 4, "repeat_A": 4.26, "highest_hop": 1, "migration_barrier_eV": {"r²SCAN": 1.63, "PBEsol": 1.6, "RPBE": 1.5}}}, {"defect": "S as an interstitial, or on a site beside an interstitial Ru atom", "searched": {"PET-MAD": {"starts": 57, "forms": 5, "paths": 52}, "r²SCAN": {"forms": 2, "paths": 1}}, "forms": [{"form": "A", "S": {"neighbours_A": {"Ru": [2.12, 2.12, 2.13, 2.13, 2.13, 2.13]}, "next_atom_beyond_those_A": 3.34, "Voronoi_volume_A3": 9.6, "from_the_nearest_Ru_site_A": 1.89, "Bader_charge_e": -0.52}, "over_the_lowest_form_eV": {"r²SCAN": 0.0}}, {"form": "B", "S": {"neighbours_A": {"Ru": [2.03, 2.06, 2.06, 2.07]}, "next_atom_beyond_those_A": 2.79, "Voronoi_volume_A3": 11.5, "from_the_nearest_Ru_site_A": 1.49, "Bader_charge_e": -0.34}, "over_the_lowest_form_eV": {"r²SCAN": 0.59}}], "lowest_form_over_the_lowest_state_of_S_here_eV": {"r²SCAN": 2.09, "PBEsol": 2.24, "RPBE": 1.91}, "main_hops": [{"hop": 1, "between_forms": ["A", "B"], "atoms_that_move_A": [["S", 1.62]], "S_at_the_top": {"neighbours_A": {"Ru": [2.02, 2.02, 2.03]}, "next_atom_beyond_those_A": 2.31, "Voronoi_volume_A3": 10.7, "Bader_charge_e": -0.44}, "top_over_its_two_ends_eV": {"r²SCAN": [0.9, 0.31]}, "top_over_the_lowest_form_eV": {"r²SCAN": 0.9}}], "lowest_route_in_any_direction": {"hops_in_a_repeat": 2, "repeat_A": 2.7, "highest_hop": 1, "migration_barrier_eV": {"r²SCAN": 0.9, "PBEsol": 0.99, "RPBE": 0.86}}}], "at_the_boundary": [{"defect": "S on a site", "searched": {"PET-MAD": {"starts": 22, "forms": 8}, "r²SCAN": {"forms": 1}}, "forms": [{"form": "A", "S": {"height_A": 0.0, "neighbours_A": {"Ru": [2.4, 2.42, 2.42, 2.45, 2.5, 2.5, 2.67, 2.81, 2.86, 2.86, 3.07]}, "next_atom_beyond_those_A": 3.46, "Voronoi_volume_A3": 12.9, "from_the_nearest_Ru_site_A": 0.34, "Bader_charge_e": -0.61}, "over_the_lowest_form_eV": {"r²SCAN": 0.0}}], "lowest_form_over_the_lowest_state_of_S_here_eV": {"r²SCAN": 0.0, "PBEsol": 0.0, "RPBE": 0.0}}, {"defect": "S in place of Ru, with one Ru vacancy", "searched": {"PET-MAD": {"starts": 134, "forms": 117, "paths": 931}, "r²SCAN": {"forms": 13, "paths": 8, "further_tops_looked_at": 51}}, "forms": [{"form": "A", "S": {"height_A": 0.0, "neighbours_A": {"Ru": [2.22, 2.23, 2.23]}, "next_atom_beyond_those_A": 2.78, "Voronoi_volume_A3": 15.1, "from_the_nearest_Ru_site_A": 1.34, "Bader_charge_e": -0.49}, "emptiest_Ru_site_before_it_was_emptied": {"height_A": 0.0, "neighbours_A": {"Ru": [2.53, 2.53, 2.61, 2.61, 2.61, 2.61, 2.62, 2.62, 2.62, 2.7, 2.7]}, "next_atom_beyond_those_A": 3.7, "Voronoi_volume_A3": 13.0}, "nearest_atom_to_that_site_now_A": 1.37, "S_to_that_A": 1.37, "over_the_lowest_form_eV": {"r²SCAN": 0.0}}, {"form": "B", "S": {"height_A": 0.0, "neighbours_A": {"Ru": [2.26, 2.29, 2.29, 2.36]}, "next_atom_beyond_those_A": 2.95, "Voronoi_volume_A3": 16.4, "from_the_nearest_Ru_site_A": 1.09, "Bader_charge_e": -0.51}, "emptiest_Ru_site_before_it_was_emptied": {"height_A": 0.0, "neighbours_A": {"Ru": [2.62, 2.62, 2.62, 2.7, 2.7, 2.72, 2.72, 2.72, 2.72, 2.89, 2.89, 2.89, 2.89]}, "next_atom_beyond_those_A": 3.77, "Voronoi_volume_A3": 14.1}, "nearest_atom_to_that_site_now_A": 1.53, "S_to_that_A": 1.53, "over_the_lowest_form_eV": {"r²SCAN": 0.67}}, {"form": "C", "S": {"height_A": 0.0, "neighbours_A": {"Ru": [2.32, 2.38, 2.39, 2.39, 2.46, 2.46]}, "next_atom_beyond_those_A": 2.72, "Voronoi_volume_A3": 12.9, "from_the_nearest_Ru_site_A": 0.52, "Bader_charge_e": -0.55}, "emptiest_Ru_site_before_it_was_emptied": {"height_A": 0.0, "neighbours_A": {"Ru": [2.53, 2.53, 2.61, 2.61, 2.61, 2.61, 2.62, 2.62, 2.62, 2.7, 2.7]}, "next_atom_beyond_those_A": 3.7, "Voronoi_volume_A3": 13.0}, "nearest_atom_to_that_site_now_A": 2.4, "S_to_that_A": 4.89, "over_the_lowest_form_eV": {"r²SCAN": 0.75}}, {"form": "D", "S": {"height_A": 0.0, "neighbours_A": {"Ru": [2.31, 2.36, 2.36, 2.43, 2.59, 2.59, 2.59]}, "next_atom_beyond_those_A": 2.93, "Voronoi_volume_A3": 13.0, "from_the_nearest_Ru_site_A": 0.44, "Bader_charge_e": -0.57}, "emptiest_Ru_site_before_it_was_emptied": {"height_A": 0.0, "neighbours_A": {"Ru": [2.53, 2.53, 2.61, 2.61, 2.61, 2.61, 2.62, 2.62, 2.62, 2.7, 2.7]}, "next_atom_beyond_those_A": 3.7, "Voronoi_volume_A3": 13.0}, "nearest_atom_to_that_site_now_A": 2.4, "S_to_that_A": 4.71, "over_the_lowest_form_eV": {"r²SCAN": 0.82}}, {"form": "E", "S": {"height_A": 1.33, "neighbours_A": {"Ru": [2.2, 2.23, 2.24]}, "next_atom_beyond_those_A": 2.77, "Voronoi_volume_A3": 16.5, "from_the_nearest_Ru_site_A": 1.41, "Bader_charge_e": -0.49}, "emptiest_Ru_site_before_it_was_emptied": {"height_A": 0.0, "neighbours_A": {"Ru": [2.62, 2.62, 2.62, 2.7, 2.7, 2.72, 2.72, 2.72, 2.72, 2.89, 2.89, 2.89, 2.89]}, "next_atom_beyond_those_A": 3.77, "Voronoi_volume_A3": 14.1}, "nearest_atom_to_that_site_now_A": 1.52, "S_to_that_A": 1.52, "over_the_lowest_form_eV": {"r²SCAN": 1.16}}, {"form": "F", "S": {"height_A": 0.83, "neighbours_A": {"Ru": [2.29, 2.39, 2.43, 2.43]}, "next_atom_beyond_those_A": 2.81, "Voronoi_volume_A3": 16.7, "from_the_nearest_Ru_site_A": 1.01, "Bader_charge_e": -0.54}, "emptiest_Ru_site_before_it_was_emptied": {"height_A": 1.88, "neighbours_A": {"Ru": [2.61, 2.61, 2.61, 2.67, 2.68, 2.68, 2.7, 2.7, 2.72, 2.72, 2.72, 2.72]}, "next_atom_beyond_those_A": 3.76, "Voronoi_volume_A3": 13.6}, "nearest_atom_to_that_site_now_A": 1.76, "S_to_that_A": 1.76, "over_the_lowest_form_eV": {"r²SCAN": 1.44}}], "lowest_form_over_the_lowest_state_of_S_here_eV": {"r²SCAN": 1.15, "PBEsol": 1.38, "RPBE": 1.08}, "main_hops": [{"hop": 1, "between_forms": ["B", "A"], "atoms_that_move_A": [["Ru", 2.57], ["S", 1.18]], "S_at_the_top": {"height_A": 0.0, "neighbours_A": {"Ru": [2.24, 2.35, 2.35, 2.35, 2.5, 2.53, 2.62, 2.62, 2.82, 2.82]}, "next_atom_beyond_those_A": 3.43, "Voronoi_volume_A3": 11.8, "Bader_charge_e": -0.61}, "top_over_its_two_ends_eV": {"r²SCAN": [0.84, 1.51]}, "top_over_the_lowest_form_eV": {"r²SCAN": 1.51}}, {"hop": 2, "between_forms": ["B", "D"], "atoms_that_move_A": [["Ru", 2.47]], "Ru_at_the_top": {"height_A": 0.0, "neighbours_A": {"S": [2.27], "Ru": [2.47, 2.47, 2.48, 2.48]}, "next_atom_beyond_those_A": 2.88, "Voronoi_volume_A3": 14.8, "Bader_charge_e": 0.14}, "top_over_its_two_ends_eV": {"r²SCAN": [1.31, 1.16]}, "top_over_the_lowest_form_eV": {"r²SCAN": 1.98}}, {"hop": 3, "between_forms": ["C", "D"], "atoms_that_move_A": [["Ru", 2.65]], "Ru_at_the_top": {"height_A": 0.0, "neighbours_A": {"Ru": [2.41, 2.41, 2.45, 2.67, 2.67, 2.74, 2.74, 2.85, 2.98]}, "next_atom_beyond_those_A": 3.25, "Voronoi_volume_A3": 15.5, "Bader_charge_e": 0.08}, "top_over_its_two_ends_eV": {"r²SCAN": [1.26, 1.19]}, "top_over_the_lowest_form_eV": {"r²SCAN": 2.0}}, {"hop": 4, "between_forms": ["E", "F"], "atoms_that_move_A": [["Ru", 2.63], ["S", 1.02]], "S_at_the_top": {"height_A": 0.05, "neighbours_A": {"Ru": [2.3, 2.31, 2.42, 2.43, 2.45, 2.46]}, "next_atom_beyond_those_A": 2.83, "Voronoi_volume_A3": 13.0, "Bader_charge_e": -0.58}, "top_over_its_two_ends_eV": {"r²SCAN": [1.53, 1.25]}, "top_over_the_lowest_form_eV": {"r²SCAN": 2.7}}], "lowest_route_along_[1-210]": {"hops_in_a_repeat": 6, "repeat_A": {"[1-210]": 2.7, "[10-1-2]": 0.0}, "highest_hop": 3, "migration_barrier_eV": {"r²SCAN": 2.0, "PBEsol": 2.13, "RPBE": 1.86}}, "lowest_route_along_[10-1-2]": {"hops_in_a_repeat": 6, "repeat_A": {"[1-210]": 1.35, "[10-1-2]": 4.86}, "highest_hop": 4, "migration_barrier_eV": {"r²SCAN": 2.7, "PBEsol": 2.77, "RPBE": 2.51}}}, {"defect": "S as an interstitial, or on a site beside an interstitial Ru atom", "searched": {"PET-MAD": {"starts": 128, "forms": 33, "paths": 176}, "r²SCAN": {"forms": 4, "paths": 5, "further_tops_looked_at": 2}}, "forms": [{"form": "A", "S": {"height_A": 1.39, "neighbours_A": {"Ru": [2.07, 2.17, 2.17, 2.19, 2.19]}, "next_atom_beyond_those_A": 2.7, "Voronoi_volume_A3": 10.8, "from_the_nearest_Ru_site_A": 1.39, "Bader_charge_e": -0.49}, "over_the_lowest_form_eV": {"r²SCAN": 0.0}}, {"form": "B", "S": {"height_A": 0.99, "neighbours_A": {"Ru": [2.1, 2.1, 2.1, 2.11, 2.5]}, "next_atom_beyond_those_A": 3.02, "Voronoi_volume_A3": 11.8, "from_the_nearest_Ru_site_A": 1.66, "Bader_charge_e": -0.41}, "over_the_lowest_form_eV": {"r²SCAN": 0.82}}, {"form": "C", "S": {"height_A": 2.93, "neighbours_A": {"Ru": [2.09, 2.15, 2.15, 2.18, 2.18, 2.4]}, "next_atom_beyond_those_A": 3.0, "Voronoi_volume_A3": 10.5, "from_the_nearest_Ru_site_A": 1.47, "Bader_charge_e": -0.51}, "over_the_lowest_form_eV": {"r²SCAN": 1.23}}], "lowest_form_over_the_lowest_state_of_S_here_eV": {"r²SCAN": 1.1, "PBEsol": 1.23, "RPBE": 0.96}, "main_hops": [{"hop": 1, "between_forms": ["A", "B"], "atoms_that_move_A": [["S", 1.42]], "S_at_the_top": {"height_A": 1.21, "neighbours_A": {"Ru": [2.06, 2.07, 2.09, 2.3]}, "next_atom_beyond_those_A": 2.55, "Voronoi_volume_A3": 11.5, "Bader_charge_e": -0.47}, "top_over_its_two_ends_eV": {"r²SCAN": [1.1, 0.27]}, "top_over_the_lowest_form_eV": {"r²SCAN": 1.1}}, {"hop": 2, "between_forms": ["C", "A"], "atoms_that_move_A": [["S", 2.86]], "S_at_the_top": {"height_A": 2.57, "neighbours_A": {"Ru": [2.02, 2.02, 2.02]}, "next_atom_beyond_those_A": 2.57, "Voronoi_volume_A3": 10.7, "Bader_charge_e": -0.44}, "top_over_its_two_ends_eV": {"r²SCAN": [1.44, 2.67]}, "top_over_the_lowest_form_eV": {"r²SCAN": 2.67}}], "lowest_route_along_[1-210]": {"hops_in_a_repeat": 2, "repeat_A": {"[1-210]": 2.7, "[10-1-2]": 0.0}, "highest_hop": 1, "migration_barrier_eV": {"r²SCAN": 1.1, "PBEsol": 1.18, "RPBE": 1.04}}, "lowest_route_along_[10-1-2]": {"hops_in_a_repeat": 3, "repeat_A": {"[1-210]": 1.35, "[10-1-2]": 4.86}, "highest_hop": 2, "migration_barrier_eV": {"r²SCAN": 2.67, "PBEsol": 2.74, "RPBE": 2.47}}}], "result": {"in the perfect crystal": {"carried_in_r²SCAN_by": "S as an interstitial, or on a site beside an interstitial Ru atom", "activation_energy_eV": {"r²SCAN": 2.99, "PBEsol": 3.23, "RPBE": 2.76}}, "along [1-210]": {"carried_in_r²SCAN_by": "S as an interstitial, or on a site beside an interstitial Ru atom", "activation_energy_eV": {"r²SCAN": 2.19, "PBEsol": 2.41, "RPBE": 2.0}}, "along [10-1-2]": {"carried_in_r²SCAN_by": "S as an interstitial, or on a site beside an interstitial Ru atom", "activation_energy_eV": {"r²SCAN": 3.77, "PBEsol": 3.96, "RPBE": 3.43}}, "segregation_energy_eV_negative_if_bound": {"r²SCAN": -1.07, "PBEsol": -1.11, "RPBE": -0.96}, "easiest_top_over_the_lowest_state_in_the_perfect_crystal_eV": {"r²SCAN": 1.13, "PBEsol": 1.3, "RPBE": 1.04}, "easiest_direction_less_the_perfect_crystal_eV": {"r²SCAN": -0.8, "PBEsol": -0.82, "RPBE": -0.77}, "agreement": "The methods agree on the sign. In r²SCAN, PBEsol and RPBE the activation energy is lower along the boundary. They span 0.05 eV, or 6% of the largest.", "with_the_segregation_energy_counted": {"about": "That difference plus the segregation energy is the change in the activation energy of the flux of S, while it's dilute and in equilibrium with the perfect crystal. A strongly bound one soon fills its sites, and then gains less.", "easiest_direction_less_the_perfect_crystal_eV": {"r²SCAN": -1.86, "PBEsol": -1.93, "RPBE": -1.72}, "agreement": "The methods agree on the sign. In r²SCAN, PBEsol and RPBE that flux has a lower activation energy along the boundary. They span 0.21 eV, or 11% of the largest."}, "log10_rates": {"about": "The common logarithm of (kT/h) exp(−E/kT), per second, with that activation energy as E. The prefactor is assumed, and entropies and correlation are left out, so it may be off by a few powers of ten.", "at_100_C": {"easiest direction": {"r²SCAN": -16.7, "PBEsol": -19.7, "RPBE": -14.1, "spread": 5.6}, "perfect crystal": {"r²SCAN": -27.5, "PBEsol": -30.7, "RPBE": -24.4, "spread": 6.3}}, "at_400_C": {"easiest direction": {"r²SCAN": -3.2, "PBEsol": -4.9, "RPBE": -1.8, "spread": 3.1}, "perfect crystal": {"r²SCAN": -9.2, "PBEsol": -11.0, "RPBE": -7.5, "spread": 3.5}}}}, "structures": {"of": "S as an interstitial, or on a site beside an interstitial Ru atom, at the boundary, relaxed in r²SCAN", "cell_A": [[6.7603, -4.8633, 0.0], [6.7603, 4.8633, 0.0], [0.0, 0.0, 28.8611]], "boundary_at_z_A": 14.43, "symbols": "Ru Ru Ru Ru Ru Ru Ru Ru Ru Ru Ru Ru Ru Ru Ru Ru Ru Ru Ru Ru Ru Ru Ru Ru Ru Ru Ru Ru Ru Ru Ru Ru Ru Ru Ru Ru Ru Ru Ru Ru Ru Ru Ru Ru Ru Ru Ru Ru Ru Ru Ru Ru Ru Ru Ru Ru Ru Ru Ru Ru Ru Ru Ru Ru Ru Ru Ru Ru Ru Ru Ru Ru Ru Ru Ru Ru Ru Ru Ru Ru Ru Ru Ru Ru Ru Ru Ru Ru Ru Ru Ru Ru Ru Ru Ru Ru Ru Ru Ru Ru Ru Ru Ru Ru Ru Ru Ru Ru Ru Ru Ru Ru Ru Ru Ru Ru Ru Ru Ru Ru Ru Ru Ru Ru Ru Ru Ru Ru Ru Ru Ru Ru Ru Ru Ru Ru Ru Ru Ru Ru S", "lowest_form_A": [[2.03, 2.2, 0.0], [0.68, 4.43, 0.0], [0.68, 0.77, 1.88], [0.68, 0.77, 26.98], [4.73, 2.2, 0.0], [3.38, 4.43, 0.0], [3.38, 0.77, 1.88], [3.38, 0.77, 26.98], [7.44, 2.2, 0.0], [6.08, 4.43, 0.0], [6.08, 0.77, 1.88], [6.08, 0.77, 26.98], [10.14, 2.2, 0.0], [8.79, 4.43, 0.0], [8.79, 0.77, 1.88], [8.79, 0.77, 26.98], [12.84, 2.2, 0.0], [11.49, 4.43, 0.0], [11.49, 0.77, 1.88], [11.49, 0.77, 26.98], [0.68, 3.34, 2.26], [2.03, 1.85, 3.96], [-0.68, 4.47, 4.28], [0.68, 2.98, 5.99], [2.03, 0.74, 6.33], [-0.68, 4.11, 8.02], [0.68, 1.86, 8.38], [2.02, 0.34, 10.07], [-0.69, 2.99, 10.38], [0.57, 1.39, 12.04], [0.56, 4.16, 12.42], [-0.69, 2.65, 14.5], [0.67, 0.41, 14.46], [0.59, 4.16, 16.46], [0.61, 1.47, 16.8], [-0.68, 3.0, 18.48], [2.02, 0.37, 18.78], [0.68, 1.87, 20.49], [-0.68, 4.12, 20.84], [2.03, 0.74, 22.53], [0.68, 2.99, 22.88], [-0.68, 4.47, 24.58], [2.03, 1.86, 24.91], [0.67, 3.34, 26.6], [3.38, 3.34, 2.26], [4.73, 1.85, 3.96], [2.03, 4.47, 4.28], [3.38, 2.98, 5.99], [4.73, 0.74, 6.33], [2.03, 4.11, 8.02], [3.38, 1.86, 8.38], [4.76, 0.36, 10.05], [2.02, 3.0, 10.36], [3.48, 1.39, 12.04], [3.48, 4.16, 12.42], [2.02, 2.65, 15.11], [3.38, 0.41, 14.45], [3.46, 4.16, 16.46], [3.44, 1.47, 16.8], [2.02, 3.01, 18.46], [4.74, 0.38, 18.8], [3.38, 1.87, 20.49], [2.03, 4.12, 20.84], [4.73, 0.75, 22.53], [3.38, 2.99, 22.88], [2.03, 4.47, 24.58], [4.73, 1.86, 24.91], [3.38, 3.34, 26.6], [6.08, 3.34, 2.26], [7.44, 1.85, 3.95], [4.73, 4.47, 4.28], [6.08, 2.98, 5.98], [7.44, 0.74, 6.33], [4.73, 4.11, 8.02], [6.09, 1.87, 8.36], [7.42, 0.39, 10.07], [4.74, 2.99, 10.38], [6.06, 1.54, 12.13], [6.07, 4.07, 12.56], [4.74, 2.65, 14.5], [6.09, 0.4, 14.44], [6.08, 4.11, 16.34], [6.06, 1.54, 16.74], [4.73, 3.0, 18.48], [7.43, 0.39, 18.79], [6.09, 1.88, 20.5], [4.73, 4.12, 20.84], [7.44, 0.75, 22.53], [6.08, 2.99, 22.88], [4.73, 4.47, 24.58], [7.44, 1.86, 24.91], [6.08, 3.34, 26.6], [8.79, 3.34, 2.26], [10.14, 1.85, 3.96], [7.44, 4.47, 4.28], [8.79, 2.98, 5.98], [10.14, 0.74, 6.33], [7.43, 4.1, 8.03], [8.78, 1.87, 8.38], [10.14, 0.39, 10.07], [7.43, 2.98, 10.43], [8.78, 1.51, 12.15], [8.78, 4.05, 12.56], [7.44, 2.63, 14.44], [8.78, 0.36, 14.45], [8.78, 4.09, 16.34], [8.78, 1.52, 16.74], [7.43, 3.0, 18.45], [10.14, 0.39, 18.79], [8.78, 1.88, 20.49], [7.43, 4.12, 20.83], [10.14, 0.75, 22.53], [8.79, 2.99, 22.88], [7.44, 4.47, 24.59], [10.14, 1.86, 24.91], [8.79, 3.34, 26.6], [11.49, 3.34, 2.26], [12.84, 1.85, 3.96], [10.14, 4.47, 4.28], [11.49, 2.98, 5.98], [12.84, 0.74, 6.33], [10.14, 4.1, 8.03], [11.48, 1.87, 8.36], [12.82, 0.36, 10.05], [10.14, 2.99, 10.43], [11.51, 1.54, 12.13], [11.5, 4.07, 12.56], [10.13, 2.63, 14.44], [11.48, 0.4, 14.44], [11.49, 4.11, 16.34], [11.51, 1.54, 16.74], [10.14, 3.0, 18.45], [12.83, 0.38, 18.8], [11.48, 1.88, 20.5], [10.14, 4.12, 20.83], [12.84, 0.75, 22.53], [11.49, 2.99, 22.88], [10.14, 4.47, 24.59], [12.84, 1.86, 24.91], [11.49, 3.34, 26.6], [2.02, 2.66, 13.04]], "top_of_the_easiest_route_A": [[2.03, 2.2, 0.0], [0.68, 4.43, 0.0], [0.68, 0.77, 1.88], [0.68, 0.77, 26.98], [4.73, 2.2, 0.0], [3.38, 4.43, 0.0], [3.38, 0.77, 1.88], [3.38, 0.77, 26.98], [7.44, 2.2, 0.0], [6.08, 4.43, 0.0], [6.08, 0.77, 1.88], [6.08, 0.77, 26.98], [10.14, 2.2, 0.0], [8.79, 4.43, 0.0], [8.79, 0.77, 1.88], [8.79, 0.77, 26.98], [12.84, 2.2, 0.0], [11.49, 4.43, 0.0], [11.49, 0.77, 1.88], [11.49, 0.77, 26.98], [0.68, 3.34, 2.26], [2.04, 1.85, 3.96], [-0.66, 4.47, 4.28], [0.69, 2.98, 5.98], [2.05, 0.74, 6.33], [-0.64, 4.11, 8.01], [0.7, 1.87, 8.36], [1.98, 0.34, 10.03], [-0.62, 2.99, 10.41], [0.72, 1.46, 12.09], [0.7, 4.08, 12.56], [-0.72, 2.63, 14.53], [0.64, 0.39, 14.46], [0.57, 4.16, 16.47], [0.59, 1.46, 16.81], [-0.72, 3.0, 18.48], [1.99, 0.37, 18.78], [0.64, 1.87, 20.49], [-0.7, 4.12, 20.84], [2.01, 0.74, 22.53], [0.66, 2.99, 22.88], [-0.69, 4.47, 24.59], [2.02, 1.86, 24.91], [0.67, 3.34, 26.6], [3.38, 3.34, 2.26], [4.74, 1.85, 3.95], [2.04, 4.47, 4.28], [3.4, 2.98, 5.99], [4.75, 0.74, 6.33], [2.05, 4.11, 8.03], [3.4, 1.86, 8.38], [4.86, 0.35, 10.01], [2.07, 3.0, 10.39], [3.43, 1.1, 11.88], [3.44, 4.41, 12.31], [1.86, 2.66, 14.97], [3.35, 0.39, 14.44], [3.38, 4.15, 16.43], [3.35, 1.5, 16.79], [1.99, 3.0, 18.47], [4.71, 0.38, 18.79], [3.35, 1.87, 20.49], [2.0, 4.12, 20.84], [4.71, 0.75, 22.53], [3.36, 2.99, 22.88], [2.01, 4.47, 24.59], [4.72, 1.86, 24.91], [3.37, 3.34, 26.6], [6.09, 3.34, 2.26], [7.45, 1.85, 3.95], [4.74, 4.47, 4.28], [6.1, 2.98, 5.97], [7.46, 0.74, 6.32], [4.76, 4.11, 8.03], [6.12, 1.87, 8.36], [7.46, 0.38, 10.1], [4.76, 3.0, 10.4], [6.09, 1.47, 12.14], [6.1, 4.07, 12.54], [4.79, 2.64, 14.6], [6.09, 0.38, 14.45], [6.04, 4.11, 16.38], [6.03, 1.54, 16.75], [4.69, 3.0, 18.47], [7.4, 0.39, 18.8], [6.06, 1.87, 20.5], [4.7, 4.12, 20.84], [7.42, 0.75, 22.53], [6.06, 2.99, 22.88], [4.72, 4.47, 24.59], [7.42, 1.86, 24.91], [6.08, 3.34, 26.6], [8.79, 3.34, 2.26], [10.15, 1.85, 3.96], [7.45, 4.47, 4.28], [8.8, 2.99, 5.98], [10.16, 0.74, 6.34], [7.44, 4.11, 8.02], [8.8, 1.87, 8.37], [10.17, 0.41, 10.0], [7.43, 2.98, 10.42], [8.75, 1.55, 12.14], [8.73, 4.01, 12.58], [7.42, 2.61, 14.46], [8.78, 0.39, 14.45], [8.76, 4.1, 16.35], [8.75, 1.53, 16.75], [7.4, 3.0, 18.45], [10.11, 0.39, 18.79], [8.76, 1.88, 20.49], [7.41, 4.11, 20.84], [10.12, 0.75, 22.54], [8.77, 2.99, 22.88], [7.42, 4.47, 24.59], [10.13, 1.86, 24.91], [8.78, 3.34, 26.6], [11.5, 3.34, 2.26], [12.85, 1.85, 3.95], [10.15, 4.47, 4.28], [11.51, 2.98, 5.98], [12.86, 0.74, 6.33], [10.16, 4.1, 8.02], [11.53, 1.87, 8.37], [12.88, 0.39, 10.11], [10.17, 2.99, 10.43], [11.62, 1.59, 12.16], [11.57, 4.02, 12.58], [10.13, 2.64, 14.47], [11.47, 0.41, 14.44], [11.44, 4.11, 16.35], [11.46, 1.53, 16.75], [10.11, 3.0, 18.45], [12.79, 0.38, 18.81], [11.46, 1.87, 20.5], [10.11, 4.12, 20.84], [12.82, 0.75, 22.53], [11.47, 2.99, 22.88], [10.13, 4.47, 24.59], [12.83, 1.86, 24.91], [11.48, 3.34, 26.6], [2.95, 2.6, 13.22]]}, "run_times": ["search for forms and paths on the learned potential PET-MAD, 29 runs (95 to 141 atoms): 2 to 1,383 s each on 8 vCPUs (AMD EPYC, Intel Xeon).", "search for forms and paths on the learned potential PET-MAD, 2 runs (139 to 141 atoms): 3,034 to 3,617 s each on 16 vCPUs (AMD EPYC).", "force constants on the learned potential PET-MAD, from which DFT's optimiser starts, 14 runs (139 to 141 atoms): 38 to 184 s each on 8 vCPUs (AMD EPYC, Intel Xeon).", "r²SCAN relaxations of forms, paths and saddles in the DFT code, 21 runs (139 to 141 atoms): 15 to 189 s each on one H100.", "r²SCAN single point, with a search for lower electronic states, in the DFT code, 16 runs (139 to 141 atoms): 46 to 63 s each on one H100.", "PBEsol stresses of the perfect crystal, for its lattice, in the DFT code (2 atoms): 13 s on 16 vCPUs (AMD EPYC).", "PBEsol single point, with a search for lower electronic states, in the DFT code, 8 runs (139 to 141 atoms): 22 to 28 s each on one H100.", "RPBE stresses of the perfect crystal, for its lattice, in the DFT code (2 atoms): 13 s on 16 vCPUs (AMD EPYC).", "RPBE single point, with a search for lower electronic states, in the DFT code, 8 runs (139 to 141 atoms): 23 to 27 s each on one H100.", "r²SCAN single point, with a search for lower electronic states, in the DFT code (140 atoms): 725 s on 16 vCPUs (AMD EPYC).", "PBEsol single point, with a search for lower electronic states, in the DFT code (140 atoms): 348 s on 16 vCPUs (AMD EPYC).", "RPBE single point, with a search for lower electronic states, in the DFT code (140 atoms): 343 s on 16 vCPUs (AMD EPYC).", "r²SCAN relaxations of forms, paths and saddles in the DFT code, 9 runs (95 to 97 atoms): 192 to 871 s each on 8 vCPUs (AMD EPYC, AMD EPYC 9755, Intel Xeon 6975P-C).", "r²SCAN single point, with a search for lower electronic states, in the DFT code, 8 runs (95 to 97 atoms): 652 to 1,571 s each on 8 vCPUs (AMD EPYC, AMD EPYC 9755).", "PBEsol single point, with a search for lower electronic states, in the DFT code, 7 runs (95 to 97 atoms): 238 to 541 s each on 8 vCPUs (AMD EPYC, AMD EPYC 9755, Intel Xeon 6975P-C).", "RPBE single point, with a search for lower electronic states, in the DFT code, 7 runs (95 to 97 atoms): 251 to 551 s each on 8 vCPUs (AMD EPYC, AMD EPYC 9755, Intel Xeon)."]}